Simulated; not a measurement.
{"series": "Adsorption of the compounds MCl4 on Ir(111), with a quarter layer of O in fcc hollows (2×2)", "what_changes": "the central atom M", "about": "These values are gathered from the members' own records, and the series may have further members that aren't given here. A pair of members is compared in the methods that have both. The methods disagree on it if two put it in opposite orders, each by more than any stated margin, and it's otherwise too close to tell if one is within that margin. Signs are counted likewise. A percentage is null where the mean size is within the margin. Agreement between methods doesn't show that they're right.", "quantities": [{"quantity": "adsorption energy, in eV", "methods_and_checks": ["Plane-wave PAW DFT, with one adsorbate in a periodic slab's cell. A learned potential proposed the poses, r²SCAN+rVV10 relaxed the best, and the other functionals took its lowest structure, which they relaxed again on metals and left as it was elsewhere, so another form may be lower in them. Each value is for the lowest structure found in which the adsorbate stays whole, counted from the clean slab and the free adsorbate, and is negative for binding. A member that reacted in every start, or in effect in its lowest structure, is missing. Reactions weren't searched for and no barrier was calculated, so a member with no remark on a lower product may be only metastable too. Members can also differ in their cell, as each one's coverage shows, and unlike surfaces in their slab's thickness and in how fully they're ended."], "members": [{"member": "SiCl4", "note": "1.0 per nm²; Cl bonded to the surface's Ir at 2.70 Å; the search also met a lower product of a reaction, at -2.17 eV in r²SCAN+rVV10; its class is unchecked against measurements", "r²SCAN+rVV10": -0.68, "rev-vdW-DF2": -0.51, "vdW-DF2": -0.46}, {"member": "TiCl4", "note": "1.0 per nm²; Ti bonded to the surface's O at 1.71 Å, with 2 Ir–O bonds of the slab opened, in effect an addition, in which the metal has largely pulled an O out of the surface; its class is unchecked against measurements", "r²SCAN+rVV10": -2.62, "rev-vdW-DF2": -2.21, "vdW-DF2": -1.26}, {"member": "GeCl4", "note": "1.0 per nm²; Cl bonded to the surface's Ir at 2.40 Å; the search also met a lower product of a reaction, at -2.56 eV in r²SCAN+rVV10; its class is unchecked against measurements", "r²SCAN+rVV10": -0.87, "rev-vdW-DF2": -0.66}, {"member": "ZrCl4", "note": "1.0 per nm²; Zr bonded to the surface's Ir at 2.80 Å; its class is unchecked against measurements", "r²SCAN+rVV10": -2.55, "rev-vdW-DF2": -2.1, "vdW-DF2": -1.32}, {"member": "SnCl4", "note": "1.0 per nm²; Sn bonded to the surface's Ir at 2.60 Å; the search also met a lower product of a reaction, at -2.87 eV in r²SCAN+rVV10; its class is unchecked against measurements", "r²SCAN+rVV10": -2.58, "rev-vdW-DF2": -2.25, "vdW-DF2": -1.66}, {"member": "HfCl4", "note": "1.0 per nm²; Hf bonded to the surface's O at 2.12 Å; its class is unchecked against measurements", "r²SCAN+rVV10": -2.52, "rev-vdW-DF2": -2.06, "vdW-DF2": -1.27}], "agreement": {"margin": 0.05, "all methods": {"on_each_member's_sign": {"agree": 6, "disagree": 0}, "on_each_pair's_order": {"agree": 10, "disagree": 1, "too_close_to_tell": 4}}, "rev-vdW-DF2 against r²SCAN+rVV10": {"on_each_member's_sign": {"agree": 6, "disagree": 0}, "on_each_pair's_order": {"agree": 12, "disagree": 0, "too_close_to_tell": 3}, "mean_difference": 0.338, "mean_absolute_difference_as_percent_of_the_mean_size": 17.2, "mean_absolute_difference_in_changes_between_members_as_percent_of_their_mean_size": 15.1}, "vdW-DF2 against r²SCAN+rVV10": {"on_each_member's_sign": {"agree": 5, "disagree": 0}, "on_each_pair's_order": {"agree": 5, "disagree": 1, "too_close_to_tell": 4}, "mean_difference": 0.996, "mean_absolute_difference_as_percent_of_the_mean_size": 45.5, "mean_absolute_difference_in_changes_between_members_as_percent_of_their_mean_size": 66.2}}}]}